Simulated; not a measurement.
{"material": "R-3m RbDyS₂(0001) on R-3m BaNiF₆(11-20)", "family": "junctions of semiconductors and insulators", "design": {"substrate": "BaNiF6", "film": "RbDyS2", "fit": 1}, "method": "One abrupt interface between two stoichiometric slabs in vacuum, at 0 K, with the film strained to the substrate. Indices are on the axes of each space group's standard setting. Each crystal was relaxed beforehand in r²SCAN+rVV10 in VASP. The learned potential PET-MAD ranked its faces and endings, and with D3 chose the arrangement, and but for magnetic metals and some other magnets set the film's thinning and inner displacements and each slab's far face, which DFT holds as they are. r²SCAN+rVV10 in our DFT code (PAW, 480 eV, dipole correction) relaxed up to 6 Å on each side of the interface, and the same atoms of each slab alone, for up to three pairs of endings. The values are those of the pair with the highest work of separation less the cost of its two cuts, which is the potential's less what the bare slabs gain in DFT. Band edges are those of the unstrained bulk crystals in HSE06, plus any spin–orbit shift from r²SCAN in VASP, lined up by the atoms' potentials in each slab's middle, and followed to the interface along any field there.", "check_against_measurements": {"summary": "The valence offsets were compared with published measurements on 103 pairs, whatever face was measured, and the conduction offsets on 40, many of them derived from measured gaps. They were 0.91 and 0.93 eV off (root mean square). Half of the valence offsets were within 0.38 eV, but 19 missed by over 1 eV, and the worst by 3.9 eV. Sorted afterwards, those with a face that is said to be made neutral by a partly filled plane, or with a warning of a field, did no better than predicting no change, and those with a gap of over 6 eV were about 1.2 eV off. The work and the dipole are unchecked. About a fifth of the library was added after this comparison: most of its magnets, ordered alloys and semimetals, every crystal of over 24 atoms, and those with Pr, Nd or a noble gas.", "properties": {"valence offset": {"bar": "missed, with a mean error in a change of 0.92 eV, against a bar of 0.35 and 1.76 for predicting no change", "least_change_taken_as_resolved": "0.95 eV"}, "conduction offset": {"bar": "missed, with a mean error in a change of 0.70 eV, against a bar of 0.35 and 1.42 for predicting no change", "least_change_taken_as_resolved": "0.95 eV"}}}, "known_limit": "Where our DFT code holds a lanthanide's 4f shell in the core, it uses pslibrary's PAW files with an added f projector. That projector was set by agreement with VASP, so a repeat in VASP isn't wholly independent.", "warnings": ["The 4f electrons of Dy are held in the core, as for a trivalent atom, by pslibrary's PAW files with an added f projector that was set by agreement with VASP.", "Nothing tests how far the two crystals would react in time, or whether this interface could be grown. Other faces, endings or oxygen contents can give very different values."], "caution": "Some of these results are doubtful; see the notes after them.", "substrate": {"formula": "BaNiF6", "space_group": "R-3m", "lattice_lengths_A": [7.248, 7.248, 6.913], "face": "(11-20)", "cells_in_the_ending": 1, "outer_planes_before_relaxing": "F₂, BaNiF₂ at 1.2 Å, F₂ at 2.5 Å", "on_the_relaxed_bare_face": "each element's outermost atom lies at a depth of 0.0 Å for F, 1.2 Å for Ni and 1.4 Å for Ba", "hse06_gap_eV": 3.98, "r2scan_rvv10_gap_without_spin_orbit_coupling_eV": 2.13, "spin_orbit_coupling_included": true, "bare_ionisation_energy_eV": 10.59, "bare_electron_affinity_eV": 6.61}, "film": {"formula": "RbDyS2", "space_group": "R-3m", "lattice_lengths_A": [4.041, 4.041, 22.827], "face": "(0001)", "cells_in_the_ending": 2, "outer_planes_before_relaxing": "Rb, S₂ at 2.3 Å", "on_the_relaxed_bare_face": "each element's outermost atom lies at a depth of 0.0 Å for Rb, 2.0 Å for S and 3.5 Å for Dy", "note": "The lattice lengths are the unstrained crystal's, and the bare levels the strained film's.", "hse06_gap_eV": 3.14, "r2scan_rvv10_gap_without_spin_orbit_coupling_eV": 2.6, "spin_orbit_coupling_included": true, "bare_ionisation_energy_eV": 2.11, "bare_electron_affinity_eV": -1.03}, "fit": "6 cells of RbDyS₂(0001) on 3 of BaNiF₆(11-20), with [1-100] along [0001], in 86.8 Å² and 192 atoms; the film is strained by +3.5% and −1.2% in the plane and −0.7% along its normal", "values": {"valence_offset_eV": 3.24, "conduction_offset_eV": 2.4, "work_of_separation_J_per_m2": 0.81, "shortest_distance_across_A": 2.64, "interface_dipole_eV": -5.24, "alignment": "staggered (type II), with the lower conduction edge in BaNiF₆ and the higher valence edge in RbDyS₂"}, "standard_errors": {}, "definitions": {"valence_offset_eV": "The film's valence edge less the substrate's.", "conduction_offset_eV": "The film's conduction edge less the substrate's.", "work_of_separation_J_per_m2": "The energy to part the interface into two relaxed slabs, with the film still strained.", "shortest_distance_across_A": "The shortest distance between an atom of the substrate and one of the film.", "interface_dipole_eV": "How far joining raises the film's levels against the substrate's, from where a common vacuum level puts them."}, "search": ["the learned potential PET-MAD, with D3's dispersion, relaxed 32 placings, and has a work of separation of 1.19 J/m² for this one", "BaNiF₆ ends, before relaxing and in one cell of its face, in F₂, BaNiF₂ at 1.2 Å, F₂ at 2.5 Å", "RbDyS₂(0001) is made neutral by a partly filled outer plane, and ends, before relaxing and in 2 cells of its face, in Rb, S₂ at 2.3 Å", "the potential has no spin, and was given Y in place of Dy"], "other_endings": [], "bonding": "shortest distance across 2.64 Å (Rb–F, the film's atom first); contacts within 1.17 times their covalent radii and 0.7 Å of both atoms' shortest: Rb–F 12.7 per nm² at 2.64–3.21 Å", "structure": {"cell_A": [[3.335, 6.056, 0.0], [-10.996, 6.056, 0.0], [0.0, 0.0, 56.0]], "symbols": "F F Ba Ni F F F F F F Ba Ni F F F F F F Ba Ni F F F F F F Ba Ni F F F F F F Ba Ni F F F F F F Ba Ni F F F F F F Ba Ni F F F F F F Ba Ni F F F F F F Ba Ni F F F F F F Ba Ni F F F F F F Ba Ni F F F F F F Ba Ni F F F F F F Ba Ni F F F F F F Ba Ni F F F F F F Ba Ni F F F F Rb S S Dy Dy S S Rb Rb S S Dy Dy S S Rb Rb S S Dy Dy S S Rb Rb S S Dy Dy S S Rb Rb S S Dy Dy S S Rb Rb S S Dy Dy S S Rb Rb S S Dy Dy S S Rb Rb S S Dy Dy S S Rb Rb S S Dy Dy S S Rb", "substrate_atoms": 120, "positions_from_the_learned_potential_A": [[-3.46, 9.73, 7.24], [-5.68, 8.47, 7.27], [-0.0, 0.01, 8.61], [-4.55, 9.09, 8.47], [-3.77, 7.48, 8.43], [-5.33, 10.7, 8.47], [-5.66, 8.48, 9.75], [-3.41, 9.68, 9.73], [-2.71, 6.65, 10.96], [-9.74, 5.48, 10.97], [-6.94, 9.09, 12.16], [-8.61, 6.06, 12.21], [-7.86, 4.45, 12.18], [-4.58, 7.67, 12.2], [-9.74, 5.47, 13.44], [-2.69, 6.64, 13.44], [-3.41, 9.67, 14.59], [-5.69, 8.5, 14.59], [-7.66, 12.11, 15.83], [-4.55, 9.08, 15.83], [-3.81, 7.47, 15.83], [-5.29, 10.7, 15.83], [-5.69, 8.5, 17.06], [-3.41, 9.67, 17.06], [-2.69, 6.64, 18.21], [-9.74, 5.47, 18.21], [-6.94, 9.07, 19.35], [-8.6, 6.04, 19.44], [-7.83, 4.43, 19.44], [-4.59, 7.64, 19.53], [-9.7, 5.38, 20.7], [-2.68, 6.63, 20.7], [-3.47, 9.67, 21.97], [-5.73, 8.56, 22.03], [-6.2, 6.06, 22.82], [-4.55, 9.09, 23.27], [-3.78, 7.46, 23.23], [-5.3, 10.72, 23.36], [-5.62, 8.39, 24.53], [-3.39, 9.71, 24.47], [-8.24, 9.73, 7.24], [0.54, 2.41, 7.27], [-1.44, 6.06, 8.61], [1.67, 3.03, 8.47], [-8.55, 7.48, 8.43], [0.89, 4.64, 8.47], [0.56, 2.43, 9.75], [-8.19, 9.68, 9.73], [-7.49, 6.65, 10.96], [-0.19, 5.48, 10.97], [-0.72, 3.03, 12.16], [0.94, 6.06, 12.21], [1.69, 4.45, 12.18], [-9.35, 7.67, 12.2], [-0.19, 5.47, 13.44], [-7.47, 6.64, 13.44], [-8.19, 9.67, 14.59], [0.53, 2.44, 14.59], [-1.44, 6.06, 15.83], [-9.33, 9.08, 15.83], [-8.59, 7.47, 15.83], [0.93, 4.65, 15.83], [0.53, 2.44, 17.06], [-8.19, 9.67, 17.06], [-7.47, 6.64, 18.21], [-0.19, 5.47, 18.21], [-0.72, 3.03, 19.36], [0.95, 6.05, 19.45], [1.71, 4.44, 19.46], [-9.38, 7.64, 19.52], [-0.16, 5.42, 20.73], [-7.48, 6.65, 20.7], [-8.32, 9.69, 21.97], [0.47, 2.5, 22.21], [-10.91, 6.04, 22.83], [1.69, 3.12, 23.35], [-8.49, 7.55, 23.41], [0.89, 4.73, 23.4], [0.73, 2.49, 24.75], [-8.1, 9.92, 24.45], [-2.02, 3.67, 7.24], [-4.24, 2.41, 7.27], [-6.22, 6.06, 8.61], [-3.11, 3.03, 8.47], [-2.33, 1.43, 8.43], [-3.89, 4.64, 8.47], [-4.21, 2.43, 9.75], [-1.97, 3.63, 9.73], [2.07, 6.65, 10.96], [-4.97, 5.48, 10.97], [-5.5, 3.03, 12.16], [-3.83, 6.06, 12.21], [-3.09, 4.45, 12.18], [0.2, 7.67, 12.2], [-4.97, 5.47, 13.44], [2.08, 6.64, 13.44], [-1.97, 3.61, 14.59], [-4.25, 2.44, 14.59], [-6.22, 6.06, 15.83], [-3.11, 3.03, 15.83], [-2.37, 1.41, 15.83], [-3.85, 4.65, 15.83], [-4.25, 2.44, 17.06], [-1.97, 3.61, 17.06], [2.08, 6.64, 18.21], [-4.97, 5.47, 18.21], [-2.16, 9.06, 19.36], [-3.82, 6.03, 19.45], [-3.05, 4.42, 19.44], [0.19, 7.66, 19.51], [-4.91, 5.39, 20.72], [2.08, 6.66, 20.71], [-2.07, 3.68, 22.04], [-4.23, 2.44, 22.14], [-1.43, 6.06, 22.93], [-3.08, 3.03, 23.36], [-2.19, 1.45, 23.35], [-3.96, 4.61, 23.5], [-4.06, 2.26, 24.67], [-1.95, 3.73, 24.57], [-5.15, 3.63, 48.76], [-4.04, 5.67, 46.7], [-4.2, 9.72, 46.72], [-2.92, 7.69, 45.27], [-6.41, 5.7, 45.25], [-5.14, 3.67, 43.79], [-5.29, 7.74, 43.79], [-4.16, 9.78, 41.49], [-3.99, 5.74, 41.49], [-6.39, 5.73, 39.17], [-2.89, 7.75, 39.17], [-5.27, 7.76, 37.71], [-5.11, 3.72, 37.71], [-4.15, 9.78, 36.26], [-3.99, 5.75, 36.26], [-2.88, 7.76, 33.93], [-6.38, 5.74, 33.93], [-5.07, 3.79, 31.72], [-5.23, 7.81, 31.75], [-3.95, 5.81, 30.19], [-4.13, 9.83, 30.18], [-2.82, 7.85, 28.83], [-6.35, 5.86, 28.82], [-4.98, 4.01, 26.45], [-8.82, 5.65, 48.76], [-7.7, 7.69, 46.7], [-7.86, 11.73, 46.72], [-6.59, 9.71, 45.27], [-10.07, 7.72, 45.25], [-8.8, 5.69, 43.79], [-8.95, 9.75, 43.79], [-7.82, 11.8, 41.49], [-7.66, 7.76, 41.49], [-10.05, 7.75, 39.17], [-6.55, 9.77, 39.17], [-8.94, 9.78, 37.71], [-8.77, 5.74, 37.71], [-7.82, 11.8, 36.26], [-7.65, 7.77, 36.26], [-6.55, 9.78, 33.93], [-10.05, 7.76, 33.93], [-8.74, 5.78, 31.75], [2.08, 3.78, 31.75], [-7.63, 7.82, 30.26], [-7.79, 11.85, 30.19], [-6.51, 9.85, 28.88], [-9.99, 7.84, 28.82], [-7.72, 8.11, 26.32], [-1.49, 1.61, 48.76], [-0.37, 3.65, 46.7], [-0.53, 7.7, 46.72], [0.74, 5.67, 45.27], [-2.74, 3.69, 45.25], [-1.47, 1.65, 43.79], [-1.62, 5.72, 43.79], [-0.49, 7.76, 41.49], [-0.33, 3.72, 41.49], [-2.72, 3.71, 39.17], [0.78, 5.73, 39.17], [-1.61, 5.74, 37.71], [-1.44, 1.7, 37.71], [-0.49, 7.77, 36.26], [-0.32, 3.73, 36.26], [0.78, 5.74, 33.93], [-2.72, 3.72, 33.93], [-1.4, 1.76, 31.73], [-1.58, 5.79, 31.73], [-0.28, 3.79, 30.17], [-0.46, 7.8, 30.2], [0.85, 5.83, 28.82], [-2.67, 3.8, 28.82], [-1.44, 1.75, 26.34]], "relaxed_positions_A": [[-3.46, 9.73, 7.24], [-5.68, 8.47, 7.27], [-0.0, 0.01, 8.61], [-4.55, 9.09, 8.47], [-3.77, 7.48, 8.43], [-5.33, 10.7, 8.47], [-5.66, 8.48, 9.75], [-3.41, 9.68, 9.73], [-2.71, 6.65, 10.96], [-9.74, 5.48, 10.97], [-6.94, 9.09, 12.16], [-8.61, 6.06, 12.21], [-7.86, 4.45, 12.18], [-4.58, 7.67, 12.2], [-9.74, 5.47, 13.44], [-2.69, 6.64, 13.44], [-3.41, 9.67, 14.59], [-5.69, 8.5, 14.59], [-7.66, 12.11, 15.83], [-4.55, 9.08, 15.83], [-3.81, 7.47, 15.83], [-5.29, 10.7, 15.83], [-5.69, 8.5, 17.06], [-3.41, 9.67, 17.06], [-2.69, 6.64, 18.21], [-9.74, 5.47, 18.21], [-6.94, 9.08, 19.43], [-8.6, 6.05, 19.44], [-7.84, 4.43, 19.45], [-4.58, 7.65, 19.5], [-9.72, 5.41, 20.7], [-2.68, 6.63, 20.7], [-3.46, 9.66, 21.95], [-5.71, 8.52, 21.99], [-6.2, 6.04, 22.86], [-4.56, 9.07, 23.24], [-3.78, 7.43, 23.22], [-5.32, 10.72, 23.3], [-5.64, 8.39, 24.5], [-3.41, 9.7, 24.45], [-8.24, 9.73, 7.24], [0.54, 2.41, 7.27], [-1.44, 6.06, 8.61], [1.67, 3.03, 8.47], [-8.55, 7.48, 8.43], [0.89, 4.64, 8.47], [0.56, 2.43, 9.75], [-8.19, 9.68, 9.73], [-7.49, 6.65, 10.96], [-0.19, 5.48, 10.97], [-0.72, 3.03, 12.16], [0.94, 6.06, 12.21], [1.69, 4.45, 12.18], [-9.35, 7.67, 12.2], [-0.19, 5.47, 13.44], [-7.47, 6.64, 13.44], [-8.19, 9.67, 14.59], [0.53, 2.44, 14.59], [-1.44, 6.06, 15.83], [-9.33, 9.08, 15.83], [-8.59, 7.47, 15.83], [0.93, 4.65, 15.83], [0.53, 2.44, 17.06], [-8.19, 9.67, 17.06], [-7.47, 6.64, 18.21], [-0.19, 5.47, 18.21], [-0.72, 3.03, 19.46], [0.95, 6.05, 19.45], [1.7, 4.44, 19.45], [-9.37, 7.66, 19.49], [-0.17, 5.44, 20.71], [-7.47, 6.66, 20.7], [-8.28, 9.68, 21.94], [0.5, 2.45, 22.11], [-10.94, 6.03, 22.88], [1.68, 3.08, 23.29], [-8.48, 7.48, 23.36], [0.88, 4.72, 23.31], [0.69, 2.43, 24.65], [-8.14, 9.87, 24.43], [-2.02, 3.67, 7.24], [-4.24, 2.41, 7.27], [-6.22, 6.06, 8.61], [-3.11, 3.03, 8.47], [-2.33, 1.43, 8.43], [-3.89, 4.64, 8.47], [-4.21, 2.43, 9.75], [-1.97, 3.63, 9.73], [2.07, 6.65, 10.96], [-4.97, 5.48, 10.97], [-5.5, 3.03, 12.16], [-3.83, 6.06, 12.21], [-3.09, 4.45, 12.18], [0.2, 7.67, 12.2], [-4.97, 5.47, 13.44], [2.08, 6.64, 13.44], [-1.97, 3.61, 14.59], [-4.25, 2.44, 14.59], [-6.22, 6.06, 15.83], [-3.11, 3.03, 15.83], [-2.37, 1.41, 15.83], [-3.85, 4.65, 15.83], [-4.25, 2.44, 17.06], [-1.97, 3.61, 17.06], [2.08, 6.64, 18.21], [-4.97, 5.47, 18.21], [-2.16, 9.06, 19.45], [-3.82, 6.04, 19.45], [-3.07, 4.42, 19.44], [0.2, 7.67, 19.48], [-4.93, 5.4, 20.71], [2.09, 6.66, 20.7], [-2.06, 3.68, 22.0], [-4.22, 2.41, 22.09], [-1.43, 6.05, 22.98], [-3.08, 3.02, 23.31], [-2.18, 1.41, 23.32], [-3.97, 4.64, 23.45], [-4.07, 2.25, 24.62], [-1.96, 3.73, 24.52], [-5.16, 3.65, 48.79], [-4.04, 5.69, 46.73], [-4.2, 9.74, 46.75], [-2.93, 7.71, 45.3], [-6.41, 5.73, 45.28], [-5.14, 3.7, 43.82], [-5.29, 7.76, 43.82], [-4.16, 9.8, 41.52], [-4.0, 5.76, 41.52], [-6.39, 5.75, 39.2], [-2.89, 7.77, 39.2], [-5.27, 7.78, 37.74], [-5.11, 3.74, 37.74], [-4.16, 9.81, 36.29], [-3.99, 5.77, 36.29], [-2.89, 7.78, 33.97], [-6.39, 5.76, 33.97], [-5.09, 3.8, 31.65], [-5.24, 7.83, 31.67], [-3.96, 5.83, 30.16], [-4.14, 9.86, 30.15], [-2.83, 7.88, 28.8], [-6.35, 5.88, 28.79], [-5.0, 3.98, 26.42], [-8.82, 5.67, 48.79], [-7.71, 7.71, 46.73], [-7.87, 11.76, 46.75], [-6.59, 9.73, 45.3], [-10.08, 7.75, 45.28], [-8.8, 5.71, 43.82], [-8.96, 9.78, 43.82], [-7.83, 11.82, 41.52], [-7.66, 7.78, 41.52], [-10.06, 7.77, 39.2], [-6.56, 9.79, 39.2], [-8.94, 9.8, 37.74], [-8.77, 5.76, 37.74], [-7.82, 11.83, 36.29], [-7.66, 7.79, 36.29], [-6.55, 9.8, 33.97], [-10.05, 7.78, 33.97], [-8.75, 5.8, 31.68], [2.07, 3.79, 31.68], [-7.64, 7.84, 30.23], [-7.8, 11.86, 30.17], [-6.52, 9.87, 28.83], [-10.0, 7.86, 28.8], [-7.72, 8.05, 26.29], [-1.49, 1.64, 48.79], [-0.38, 3.67, 46.73], [-0.54, 7.72, 46.75], [0.74, 5.69, 45.3], [-2.75, 3.71, 45.28], [-1.47, 1.68, 43.82], [-1.62, 5.74, 43.82], [-0.5, 7.78, 41.52], [-0.33, 3.74, 41.52], [-2.73, 3.74, 39.2], [0.77, 5.75, 39.2], [-1.61, 5.76, 37.74], [-1.44, 1.73, 37.74], [-0.49, 7.79, 36.29], [-0.33, 3.75, 36.29], [0.78, 5.76, 33.97], [-2.72, 3.74, 33.97], [-1.42, 1.77, 31.66], [-1.59, 5.8, 31.66], [-0.3, 3.81, 30.16], [-0.47, 7.83, 30.18], [0.84, 5.86, 28.8], [-2.67, 3.82, 28.79], [-1.42, 1.81, 26.33]], "largest_force_eV_per_A": 0.052}, "notes_on_the_results": {"warnings": ["The slab of BaNiF₆ carries a field, by which its levels are put 0.12 eV lower at the interface than in its middle. The values are less sure for that.", "RbDyS₂'s bare levels, and so the dipole, are those of its partly filled plane, and may be far from a real surface's. So may the line-up, where the crystals hardly bond.", "The joined cell has next to no gap in r²SCAN, so the offsets depend on how the states there are filled.", "The joined cell has rearranged, moving an atom of Rb in RbDyS₂ by 2.5 Å, and another search could end elsewhere.", "Alone, the slab of RbDyS₂ has rearranged, moving an atom of Rb by 2.5 Å, much as in the joined cell. Its bare levels are that slab's, and the work is measured against it."]}, "run_times": ["structure search with the learned potential PET-MAD and D3 (192 atoms): 538 s on 16 vCPUs (AMD EPYC).", "r²SCAN+rVV10 potentials and edges of a bulk crystal in our DFT code, 2 runs (4 to 8 atoms): 4 to 6 s each on 16 vCPUs (AMD EPYC).", "HSE06 band edges of a bulk crystal in our DFT code (8 atoms): 9 s on 16 vCPUs (AMD EPYC).", "HSE06 band edges of a bulk crystal in our DFT code (4 atoms): 16 s on 16 vCPUs (AMD EPYC).", "r²SCAN+rVV10 relaxation of a slab in our DFT code, 3 runs (72 to 192 atoms): 84 to 467 s each on 16 vCPUs (AMD EPYC, Intel Xeon).", "r²SCAN+rVV10 single point of a slab in our DFT code, 3 runs (72 to 192 atoms): 60 to 379 s each on 16 vCPUs (Intel Xeon)."]}